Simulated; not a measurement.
{"property": "nucleation of a metal on a surface: a small cluster, flat against heaped", "metal": "Ni", "atoms": 6, "substrate": "α-cristobalite SiO₂(101) with 4.9 F per nm²", "series": ["Ni clusters on α-cristobalite SiO₂(101) with 4.9 F per nm², by the number of atoms", "Clusters of 6 atoms on α-cristobalite SiO₂(101) with 4.9 F per nm², by the metal", "Clusters of 6 Ni atoms, by the substrate"], "slab": "The slab was cut from the bulk crystal, with two sheets of tetrahedra. Its lowest layers are held at the bulk's places, and their cut bonds are capped with H. Its top was annealed with the learned potential PET-MAD-S 1.6, and r²SCAN+rVV10 then chose among several forms. Its cell has 104 atoms.", "method": "Plane-wave PAW DFT, with a dipole correction, a 2×2 k-mesh and 0.03 eV of Gaussian smearing, from which the energies are extrapolated to none. r²SCAN+rVV10 (cutoff 570 eV) chose the structures. PBEsol (510 eV) and rev-vdW-DF2 (510 eV) relaxed those again wherever they give a value, with no wider search. All are on r²SCAN+rVV10's lattice. HSE06+D3(BJ) (510 eV) gives single points on r²SCAN+rVV10's structures. In the DFT code each final energy had a search for lower electronic states with collinear spins, which doesn't try every magnetic order. There is no spin–orbit, zero-point or thermal term, and no vibrations were calculated. The free atom is in each method's lowest state, which needn't be the real atom's.", "search": "The learned potentials PET-MAD-S v1.6.0 and PET-OMat-S v1.0.0 (with D3) and a third one relaxed 614 random, grown and altered starts, some of them as deep as the lone adatom, and any that split or came within 4.3 Å of its periodic image was dropped. r²SCAN+rVV10 at 450 eV on a 1×1 k-mesh shifted off Γ began to relax 26 of their low structures, and went on with 9, of which 4 had the full settings. A potential also chose some of the relaxations' steps, but every structure here ends on DFT's own forces (at most 0.06 eV/Å, or 0.08 in the other relaxed methods).", "definitions": "A cluster is heaped if an atom sits on top of others, or stands over 1.2 Å above one and clearly further from the slab, so an upright one counts. Any other is called flat, and can be tilted, puckered or even three-dimensional. Either may be a saddle. One under which a bond of the slab has parted counts apart, as reacted. Reactions, alloying and defects weren't searched for. But for their difference, the energies are of the lower of flat and heaped, and a positive binding is a gain.", "known_errors": "This method missed our own marks against measurements. In r²SCAN+rVV10, dimers' binding on metals had a median error of 47% (0.09 eV; always guessing the measured median gives 34%), too strong in 6 of 14, with the right sign in 10 of 11 changes over 0.1 eV. Lone atoms' binding, nearly all on metals, had a median error of 26% (0.53 eV; always guessing the measured median gives 15%), too strong in 21 of 26, with the right sign in 48 of 62 changes over 0.1 eV. Whether the flat cluster of six is the lower gave the observed wetting in 50 of 59 pairs, and wrongly said 'wets' in 9 and 'does not wet' in 0, while guessing that metals alone are wetted gets 50. No nitride, silica or passivated face was among these. A search of twice the effort from another seed, on 25 random pairs of this sort, ended over 0.1 eV lower for 8 of 129 structures and as much higher for 1 (by at most 1.2 eV, or 11% of that one's binding against free atoms). It found 6 forms that the first hadn't, and missed 3. With a denser mesh (and a metal one layer thicker) or a wider sheet, the binding per atom of 12 clusters of four against free atoms moved by at most 0.09 eV (2%). Heaped less flat moved by at most 0.11 eV (10% of its mean size), but for one case whose new search missed the lowest heap, by 2.0 eV.", "doubts": ["Some of these results are doubtful; see the notes after them."], "note": "Its flat form's atoms differ in height by 1.0 Å, so that form isn't a level layer.", "energies_eV": {"heaped less flat, for the whole cluster (positive if flat is lower)": {"r²SCAN+rVV10": -1.43, "PBEsol": -1.87, "rev-vdW-DF2": -1.4, "HSE06+D3(BJ)": -0.89}, "binding per atom, against lone adatoms": {"r²SCAN+rVV10": 1.74, "PBEsol": 1.44, "rev-vdW-DF2": 1.54, "HSE06+D3(BJ)": 1.74}, "binding of the last atom, against a lone adatom": {"r²SCAN+rVV10": 2.19, "PBEsol": 1.88, "rev-vdW-DF2": 1.79}, "energy per atom over the bulk metal": {"r²SCAN+rVV10": 2.26, "PBEsol": 2.35, "rev-vdW-DF2": 2.23}, "binding per atom, against free atoms": {"r²SCAN+rVV10": 2.59, "PBEsol": 3.11, "rev-vdW-DF2": 2.65, "HSE06+D3(BJ)": 1.93}, "binding against two clusters, of 4 and 2 atoms": {"r²SCAN+rVV10": 3.22, "PBEsol": 3.25, "rev-vdW-DF2": 2.92, "HSE06+D3(BJ)": 2.54}, "binding against two clusters, of 3 and 3 atoms": {"r²SCAN+rVV10": 3.24, "PBEsol": 3.19, "rev-vdW-DF2": 3.03}}, "agreement_on_the_sign": {"heaped less flat, for the whole cluster (positive if flat is lower)": "all 4 methods agree", "binding per atom, against lone adatoms": "all 4 methods agree"}, "reacted_over_the_lowest_intact_in_r²SCAN+rVV10_eV": -0.5, "structures_in_r²SCAN+rVV10": {"surface_cell_ang": [[12.86, 0.0], [-2.05, 12.69]], "flat": {"shape": "three-dimensional", "raised_atoms": 0, "distances_between_neighbours_ang": [2.21, 2.26, 2.26, 2.29, 2.3, 2.3, 2.31, 2.32, 2.38], "each_atom's_nearest_in_the_slab_ang": ["F 2.80", "F 2.28, Si 2.31", "O 3.30", "O 2.19", "O 1.94", "F 2.13"], "heights_over_the_clean_slab's_highest_atom_but_H_ang": [1.5, 0.83, 1.33, 0.46, 0.49, 1.2], "largest_move_of_a_slab_atom_but_H_ang": 1.31, "bader_charge_e": 0.64, "atoms'_Hirshfeld_moments_muB": [1.1, 0.7, 1.1, 1.0, 1.0, 1.2], "moment_of_the_cell_muB": 6.0, "highest_filled_and_lowest_empty_level_on_the_mesh_from_the_vacuum_eV": [-4.72, -3.88], "binding_within_the_cluster_lifted_off_and_frozen_eV": 13.01, "binding_of_that_frozen_cluster_to_the_slab_eV": 1.08, "distance_to_its_periodic_image_ang": 8.5, "atoms_from_its_middle_ang": ["Ni 0.63 -1.16 0.53", "Ni -1.30 0.06 -0.14", "Ni 0.72 1.10 0.36", "Ni 2.35 -0.12 -0.51", "Ni -1.04 2.32 -0.48", "Ni -1.37 -2.21 0.23"], "nearest_slab_atoms_ang": ["O -0.72 2.23 -2.38", "F -1.99 -3.50 -1.35", "O 3.14 -1.14 -2.28", "F -3.07 -0.22 -1.56", "Si -1.97 0.93 -2.17", "F 1.80 -3.08 -1.13", "Si 1.89 -2.19 -2.44", "O -3.16 1.93 -2.78", "O 0.56 -1.41 -2.80", "Si 0.38 2.78 -3.41", "O 4.25 1.13 -2.93", "O -1.49 0.03 -3.48", "Si 4.15 -0.42 -3.37"]}, "heaped": {"shape": "three-dimensional", "raised_atoms": 2, "distances_between_neighbours_ang": [2.27, 2.29, 2.29, 2.3, 2.32, 2.33, 2.34, 2.34, 2.35, 2.35, 2.36, 2.37], "each_atom's_nearest_in_the_slab_ang": ["F 2.11, Si 2.35", "O 2.10", "F 3.86", "O 2.12, Si 2.38", "F 4.25", "O 2.23"], "heights_over_the_clean_slab's_highest_atom_but_H_ang": [0.66, 0.39, 2.06, -0.15, 2.22, 0.18], "largest_move_of_a_slab_atom_but_H_ang": 1.18, "bader_charge_e": 0.74, "atoms'_Hirshfeld_moments_muB": [0.8, 0.9, 1.1, 1.0, 1.0, 1.0], "moment_of_the_cell_muB": 6.0, "highest_filled_and_lowest_empty_level_on_the_mesh_from_the_vacuum_eV": [-4.54, -3.73], "binding_within_the_cluster_lifted_off_and_frozen_eV": 14.18, "binding_of_that_frozen_cluster_to_the_slab_eV": 1.34, "distance_to_its_periodic_image_ang": 9.0, "atoms_from_its_middle_ang": ["Ni -0.08 1.20 -0.23", "Ni 0.02 -1.15 -0.50", "Ni 1.30 -0.10 1.16", "Ni 1.83 0.23 -1.04", "Ni -1.04 -0.18 1.32", "Ni -2.02 -0.01 -0.71"], "nearest_slab_atoms_ang": ["O 0.14 -2.30 -2.26", "F -0.25 2.76 -1.64", "O 1.35 -0.02 -3.10", "O -3.44 0.69 -2.29", "Si 0.37 1.39 -2.53", "F 3.96 -1.36 -1.34", "O -1.03 0.97 -3.35", "Si 1.13 -1.57 -3.38", "Si -1.16 -3.29 -2.34", "F 3.94 2.45 -0.91", "F -1.33 -3.88 -0.90", "F -5.05 -0.69 -0.91", "Si -2.52 1.55 -3.37", "O -2.48 -2.47 -2.75", "Si -4.84 -0.14 -2.37"]}, "reacted": {"shape": "three-dimensional", "distances_between_neighbours_ang": [2.2, 2.24, 2.27, 2.28, 2.28, 2.3, 2.3, 2.35, 2.35, 2.4, 2.51, 2.96], "each_atom's_nearest_in_the_slab_ang": ["F 2.56", "F 1.90, Si 2.13", "O 2.08", "F 2.31", "O 2.11", "F 1.89"], "heights_over_the_clean_slab's_highest_atom_but_H_ang": [1.72, 0.41, 0.12, 1.51, 0.13, 2.14], "slab_bonds_parted": {"F–Si": 1}, "largest_move_of_a_slab_atom_but_H_ang": 2.79, "bader_charge_e": 0.99, "atoms'_Hirshfeld_moments_muB": [0.9, -0.3, 0.9, 0.8, 0.9, 0.8], "moment_of_the_cell_muB": 4.0, "highest_filled_and_lowest_empty_level_on_the_mesh_from_the_vacuum_eV": [-4.64, -3.72], "distance_to_its_periodic_image_ang": 9.9, "atoms_from_its_middle_ang": ["Ni -1.87 -0.41 0.71", "Ni 1.43 1.74 -0.59", "Ni -0.73 0.73 -0.89", "Ni -0.20 -1.83 0.51", "Ni 1.10 -0.57 -0.87", "Ni 0.27 0.33 1.13"], "nearest_slab_atoms_ang": ["F 1.34 1.88 1.30", "O -2.11 1.05 -2.40", "O 1.51 -1.98 -2.37", "Si 1.66 1.52 -2.70", "F 0.01 -3.59 -0.99", "F -3.78 -0.31 -0.99", "Si -1.17 1.84 -3.53", "O 2.67 0.26 -3.20", "O 0.27 1.18 -3.63", "Si 0.21 -2.96 -2.44", "Si 2.50 -1.28 -3.51", "Si -3.50 0.19 -2.46", "O 2.31 2.71 -3.68", "O -1.11 -2.17 -2.87"]}}, "states_in_HSE06+D3(BJ)": {"flat": {"moment_of_the_cell_muB": 6.0, "highest_filled_and_lowest_empty_level_on_the_mesh_from_the_vacuum_eV": [-5.05, -3.26]}, "heaped": {"moment_of_the_cell_muB": 6.0, "highest_filled_and_lowest_empty_level_on_the_mesh_from_the_vacuum_eV": [-4.76, -2.94]}, "clean slab": {"band_edges_from_the_vacuum_on_a_2x2_mesh_through_Gamma_eV": [-10.29, -2.06]}, "D3's_part_of_heaped_less_flat_which_can_jump_with_coordination_eV": 0.02}, "lone_adatom": {"binding_against_the_free_atom_eV": {"r²SCAN+rVV10": 0.84, "PBEsol": 1.67, "rev-vdW-DF2": 1.11, "HSE06+D3(BJ)": 0.19}, "in_r²SCAN+rVV10": {"each_atom's_nearest_in_the_slab_ang": ["O 1.83, O 1.92"], "heights_over_the_clean_slab's_highest_atom_but_H_ang": [-2.13], "largest_move_of_a_slab_atom_but_H_ang": 0.39, "bader_charge_e": 0.14, "atoms'_Hirshfeld_moments_muB": [0.0], "moment_of_the_cell_muB": 0.0, "highest_filled_and_lowest_empty_level_on_the_mesh_from_the_vacuum_eV": [-5.18, -2.57]}}, "free_atom's_unpaired_electrons": {"r²SCAN+rVV10": 2.0, "PBEsol": 2.0, "rev-vdW-DF2": 2.0, "HSE06+D3(BJ)": 2.0}, "bulk_metal_cohesive_energy_eV": {"r²SCAN+rVV10": 4.85, "PBEsol": 5.46, "rev-vdW-DF2": 4.88}, "clean_slab_in_r²SCAN+rVV10": {"band_edges_from_the_vacuum_on_a_2x2_mesh_through_Gamma_eV": [-9.39, -2.32]}, "other_runs": "Those of the lone adatom, the clean slab and the other references are in this pair's record of two atoms, and each smaller cluster's in its own.", "notes_on_the_results": {"doubts": ["The lone adatom lies 2.1 Å below the slab's highest atom but H, and so in the surface or a hollow of it.", "In r²SCAN+rVV10 the lone adatom has sunk into the surface, while 6 of the 6 atoms of the cluster that the energies use lie over 1.5 Å higher. So its bindings against lone adatoms include the cost of bringing those up, and don't say how atoms bind when they meet on top of the surface.", "With 2, 3 and 6 Ni a reacted structure lies lower in r²SCAN+rVV10, so the intact ones that the energies use are only metastable.", "The program questioned the state or energy of the lone adatom in HSE06+D3(BJ) (dispersion_reference_change), the flat cluster of 5 in PBEsol (unconfirmed_state) and the free atom in rev-vdW-DF2 (unconfirmed_state)."]}, "run_times": ["relaxations with a learned potential, and not DFT, 5 runs (110 atoms): 1 to 29 s each on one shared H100.", "search for a cluster's structures on the learned potential PET-MAD-S v1.6.0 (110 atoms): 748 s on 8 vCPUs (Intel Xeon).", "search for a cluster's structures on the learned potential PET-OMat-S v1.0.0 (110 atoms): 416 s on 8 vCPUs (Intel Xeon).", "r²SCAN+rVV10 points of a first look at a cluster, in the DFT code, 6 runs (110 atoms): 201 to 402 s each on 8 vCPUs (AMD EPYC, Intel Xeon).", "r²SCAN+rVV10 points of a first look at a cluster (first steps chosen on PET-MAD-S v1.6.0, corrected to them), in the DFT code, 8 runs (110 atoms): 140 to 485 s each on 8 vCPUs (AMD EPYC, AMD EPYC 9755, Intel Xeon).", "r²SCAN+rVV10 points of a first look at a cluster (first steps chosen on PET-OMat-S v1.0.0, corrected to them), in the DFT code, 12 runs (110 atoms): 139 to 747 s each on 8 vCPUs (AMD EPYC, Intel Xeon).", "r²SCAN+rVV10 points that relax a cluster, in the DFT code, 5 runs (110 atoms): 186 to 1,168 s each on 8 vCPUs (AMD EPYC, Intel Xeon).", "r²SCAN+rVV10 points that relax a cluster (first steps chosen on PET-OMat-S v1.0.0, corrected to them), in the DFT code, 2 runs (110 atoms): 765 to 1,151 s each on 8 vCPUs (AMD EPYC).", "r²SCAN+rVV10 points that relax a cluster (first steps chosen on PET-MAD-S v1.6.0, corrected to them), in the DFT code, 2 runs (110 atoms): 423 to 613 s each on 8 vCPUs (AMD EPYC).", "r²SCAN+rVV10 points that relax a cluster, with the search for lower states, in the DFT code, 3 runs (110 atoms): 1,024 to 6,418 s each on 16 vCPUs (AMD EPYC, Intel Xeon, Intel Xeon Platinum 8488C).", "r²SCAN+rVV10 points that relax a cluster, with the search for lower states (first steps chosen on PET-MAD-S v1.6.0, corrected to them), in the DFT code (110 atoms): 2,801 s on 16 vCPUs (AMD EPYC).", "search for a cluster's structures at the lone adatom's depth, on the learned potential PET-MAD-S v1.6.0 (110 atoms): 166 s on 16 vCPUs (Intel Xeon).", "search for a cluster's structures at the lone adatom's depth, on the learned potential PET-OMat-S v1.0.0 (110 atoms): 223 s on 16 vCPUs (AMD EPYC).", "PBEsol points that relax a cluster, with the search for lower states, in the DFT code, 2 runs (110 atoms): 601 to 659 s each on 16 vCPUs (Intel Xeon).", "rev-vdW-DF2 points that relax a cluster, with the search for lower states, in the DFT code, 2 runs (110 atoms): 678 to 950 s each on 16 vCPUs (AMD EPYC).", "HSE06+D3(BJ) single point of a cluster on its slab, with the search for lower states, in the DFT code, 2 runs (110 atoms): 11,987 to 27,861 s each on 32 vCPUs (AMD EPYC 9755, Intel Xeon).", "r²SCAN+rVV10 single points of a cluster lifted off its slab, with the search for lower states, in the DFT code, 2 runs (6 atoms): 1,035 to 1,098 s each on 8 vCPUs (AMD EPYC 9755)."]}